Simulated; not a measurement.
{"title": "Ordered monolayers of R–SH (R = 11-hydroxyundecyl) on bare Co(0001)", "method": "Plane-wave PAW DFT in VASP 6.6.1, at 0 K with no vibrations. rev-vdW-DF2 relaxed the structures, and r²SCAN+rVV10, optB88-vdW and BEEF-vdW are single points on those. The three vdW-DFs use VASP's recommended PAW datasets at 500 eV, and r²SCAN+rVV10 harder ones at 600 eV. The single points have real-space projectors, a dipole correction and on a metal a finer mesh of k-points than the relaxations. Smearing is Gaussian, of 0.15 eV on a metal and otherwise 0.03, and energies are extrapolated to none. At each density, rigid molecules with extended chains were packed from random starts, the learned potential PET-MAD-S with D3 relaxed and varied the best of those, and DFT relaxed the lowest few. The free molecule is the lowest of up to four conformers, with its chain extended. Where a layer seemed to lie too high it had a further start, which was built from a like layer with another tail or on a like face, or came from a longer search on the potential. The face is a ferromagnet, with collinear spins.", "known_errors": "This kind of calculation missed our marks against measured monolayers, each of which was compared at its measured density, or else at the one with the lowest energy per molecule. For 33 layers the change of work function was off by 0.5 to 0.6 eV (69 to 87%, by the functional), mostly too negative, which is about as poor as guessing one value. Only 8 of those were measured from a clean face, and there rev-vdW-DF2 was off by 0.4 eV (56%). The tilts of 22 were off by 23° (109%), mostly too large. The thicknesses of 13 were off by 18%, and the densities of 18 by 19%, both mostly too small. The energies are unchecked. A second, harder search of 55 random layers found a packing over 0.1 eV lower for 3 of them, by up to 0.3 eV (16%). It moved their changes of work function, which depend strongly on the packing, by about 0.14 eV (12%) on average, and by up to 1.6 eV. Finer k-points moved 16 layers' energies by at most 0.02 eV (0.3% on average). The layer is a perfect crystal with at most three molecules in its cell, on a flat face. So small a cell can space the heads unevenly, which overstates a layer's crowding. A real layer has disordered chains, domains and pinholes, and may rebuild the face, as thiolates do on Cu, Ag and Au by binding adatoms. The search started from the stated form of the head, with acidic protons free to move, so another form may be lower. No barrier to forming the layer, or to its falling apart, was calculated. The energies leave out the entropy that a gas loses on binding, and any solvent, so they don't by themselves say which density forms. ", "face": {"name": "bare Co(0001)", "made": "The slab was cut from the bulk crystal, with 4 atomic layers. The lowest 2 are held at the bulk's places. It keeps the lattice constants of r²SCAN+rVV10, and was relaxed again in each layer's own cell."}, "molecule": {"formula": "C₁₁H₂₄OS", "smiles": "SCCCCCCCCCCCO", "R": "11-hydroxyundecyl"}, "equation": "R–SH → RS* + ½ H₂", "notation": "* marks what is on the face, and a negative energy is downhill from the clean face and the gas. A tilt is from the face's normal, and the thickness runs from the clean face's highest atom to each molecule's highest, both other than H, and is averaged over the cell's molecules. The change of work function is that of the vacuum level over the face, against that under the slab. The change of moment is the whole cell's spin less the clean slab's, and is uncertain by about 0.2 μB, a third of a thiolate's.", "layers": [{"molecules_per_nm²": 5.44, "area_per_molecule_Å²": 18.4, "molecules_in_the_cell": 2, "k_points": "5×10, and 4×7 in r²SCAN+rVV10", "energy_of_the_equation_per_molecule_eV": {"rev-vdW-DF2": -2.67, "r²SCAN+rVV10": -2.7, "optB88-vdW": -3.01, "BEEF-vdW": -1.94}, "energy_per_area_in_rev-vdW-DF2_eV_per_nm²": -14.5, "change_of_work_function_eV": {"rev-vdW-DF2": -1.98, "r²SCAN+rVV10": -2.02, "optB88-vdW": -1.92, "BEEF-vdW": -1.74}, "change_of_moment_per_molecule_μB": {"rev-vdW-DF2": -0.5, "r²SCAN+rVV10": 0.0, "optB88-vdW": -0.5, "BEEF-vdW": -0.4}, "work_function_of_the_clean_slab_eV": {"rev-vdW-DF2": 5.23, "r²SCAN+rVV10": 5.12, "optB88-vdW": 5.24, "BEEF-vdW": 5.14}, "tilt_of_each_tail_degrees": [23, 24], "thickness_Å": 15.7, "gauche_bonds_within_the_cell's_tails": 0, "each_molecule's_bonds_to_the_face_Å": ["S–Co 2.19, S–Co 2.23, S–Co 2.52", "S–Co 2.21, S–Co 2.26, S–Co 2.50"], "packings_relaxed_with_the_potential": 80, "DFT's_other_packings_above_it_eV_per_molecule": [0.0, 0.09]}, {"molecules_per_nm²": 4.76, "area_per_molecule_Å²": 21.0, "molecules_in_the_cell": 1, "k_points": "8×10, and 6×7 in r²SCAN+rVV10", "energy_of_the_equation_per_molecule_eV": {"rev-vdW-DF2": -2.63, "r²SCAN+rVV10": -2.64, "optB88-vdW": -2.97, "BEEF-vdW": -1.89}, "energy_per_area_in_rev-vdW-DF2_eV_per_nm²": -12.5, "change_of_work_function_eV": {"rev-vdW-DF2": -2.58, "r²SCAN+rVV10": -2.66, "optB88-vdW": -2.53, "BEEF-vdW": -2.37}, "change_of_moment_per_molecule_μB": {"rev-vdW-DF2": -0.6, "r²SCAN+rVV10": 0.1, "optB88-vdW": -0.6, "BEEF-vdW": -0.5}, "work_function_of_the_clean_slab_eV": {"rev-vdW-DF2": 5.23, "r²SCAN+rVV10": 5.12, "optB88-vdW": 5.24, "BEEF-vdW": 5.14}, "tilt_of_each_tail_degrees": [37], "thickness_Å": 13.8, "gauche_bonds_within_the_cell's_tails": 0, "each_molecule's_bonds_to_the_face_Å": ["S–Co 2.19, S–Co 2.20, S–Co 2.37"], "packings_relaxed_with_the_potential": 58, "DFT's_other_packings_above_it_eV_per_molecule": [0.0, 0.02]}, {"molecules_per_nm²": 3.81, "area_per_molecule_Å²": 26.3, "molecules_in_the_cell": 1, "k_points": "7×10, and 5×7 in r²SCAN+rVV10", "energy_of_the_equation_per_molecule_eV": {"rev-vdW-DF2": -2.69, "r²SCAN+rVV10": -2.75, "optB88-vdW": -2.99, "BEEF-vdW": -1.94}, "energy_per_area_in_rev-vdW-DF2_eV_per_nm²": -10.2, "change_of_work_function_eV": {"rev-vdW-DF2": -1.5, "r²SCAN+rVV10": -1.59, "optB88-vdW": -1.45, "BEEF-vdW": -1.32}, "change_of_moment_per_molecule_μB": {"rev-vdW-DF2": -0.5, "r²SCAN+rVV10": 0.1, "optB88-vdW": -0.5, "BEEF-vdW": -0.4}, "work_function_of_the_clean_slab_eV": {"rev-vdW-DF2": 5.22, "r²SCAN+rVV10": 5.12, "optB88-vdW": 5.23, "BEEF-vdW": 5.14}, "tilt_of_each_tail_degrees": [51], "thickness_Å": 11.3, "gauche_bonds_within_the_cell's_tails": 0, "each_molecule's_bonds_to_the_face_Å": ["S–Co 2.21, S–Co 2.24, S–Co 2.27"], "packings_relaxed_with_the_potential": 58, "DFT's_other_packings_above_it_eV_per_molecule": [0.06, 0.06, 0.08]}], "between_the_densities": {"molecules_per_nm²_with_the_lowest_energy_per_molecule": {"rev-vdW-DF2": 3.81, "r²SCAN+rVV10": 3.81, "optB88-vdW": 5.44, "BEEF-vdW": 5.44}, "one_density_is_within_0.05_eV_of_the_lowest_in_every_method": true, "energy_of_each_added_molecule_eV": {"from 3.81 to 4.76 per nm²": {"rev-vdW-DF2": -2.4, "r²SCAN+rVV10": -2.2, "optB88-vdW": -2.9, "BEEF-vdW": -1.7}, "from 4.76 to 5.44 per nm²": {"rev-vdW-DF2": -2.9, "r²SCAN+rVV10": -3.2, "optB88-vdW": -3.3, "BEEF-vdW": -2.3}}, "note": "An added molecule's energy is a small difference between two layers, which magnifies their errors several times."}, "structure_of_one_layer": {"molecules_per_nm²": 4.76, "cell_Å": [[-4.927, 0.0, 0.0], [0.0, -4.267, 0.0], [0.0, 0.0, 42.0]], "atoms_Å": ["Co -3.69 -0.71 1.00 held", "Co -2.46 -1.42 3.00 held", "Co -3.70 -0.72 5.01", "Co -2.49 -1.40 7.01", "Co -1.23 -0.71 1.00 held", "Co 0.00 -1.42 3.00 held", "Co -1.23 -0.71 5.05", "Co 0.02 -1.42 7.01", "Co -2.46 -2.84 1.00 held", "Co -1.23 -3.56 3.00 held", "Co -2.46 -2.84 5.03", "Co -1.23 -3.57 6.98", "Co 0.00 -2.84 1.00 held", "Co -3.69 -3.56 3.00 held", "Co -0.01 -2.84 5.03", "Co -3.70 -3.56 6.93", "S -1.25 -1.97 8.72", "C -1.15 -0.94 10.27", "C -2.52 -0.58 10.81", "C -2.41 0.10 12.18", "C -3.74 0.46 12.82", "C -3.59 1.11 14.19", "C -4.91 1.46 14.87", "C -4.73 2.10 16.25", "C -6.05 2.44 16.94", "C -5.87 3.08 18.32", "C -7.20 3.44 18.98", "C -7.03 4.12 20.32", "O -8.34 4.47 20.82", "H -0.58 -1.56 10.98", "H -0.56 -0.04 10.01", "H -3.13 -1.50 10.90", "H -3.04 0.07 10.09", "H -1.84 -0.55 12.87", "H -1.79 1.02 12.07", "H -4.31 1.13 12.15", "H -4.36 -0.46 12.92", "H -2.97 2.03 14.10", "H -3.01 0.43 14.85", "H -5.53 0.55 14.96", "H -5.49 2.15 14.22", "H -4.12 3.01 16.16", "H -4.15 1.41 16.90", "H -6.63 3.13 16.29", "H -6.67 1.53 17.03", "H -5.25 3.99 18.22", "H -5.30 2.40 18.97", "H -7.83 2.54 19.11", "H -7.78 4.12 18.31", "H -6.40 5.03 20.21", "H -6.51 3.45 21.03", "H -8.24 5.12 21.54"]}, "run_times": ["rev-vdW-DF2 relaxation of a molecule in VASP, with the learned potential PET-MAD-S choosing the steps, 4 runs (37 atoms): 345 to 493 s each on 32 vCPUs (AMD EPYC, Intel Xeon).", "single points of a molecule in VASP, in rev-vdW-DF2, optB88-vdW, BEEF-vdW (37 atoms): 361 s on 32 vCPUs (AMD EPYC).", "single points of a molecule in VASP, in r²SCAN+rVV10 (37 atoms): 386 s on 32 vCPUs (Intel Xeon).", "rev-vdW-DF2 relaxation of a molecule in VASP, with the learned potential PET-MAD-S choosing the steps (2 atoms): 160 s on 8 vCPUs (AMD EPYC).", "single points of a molecule in VASP, in rev-vdW-DF2, optB88-vdW, BEEF-vdW (2 atoms): 206 s on 8 vCPUs (AMD EPYC).", "single points of a molecule in VASP, in r²SCAN+rVV10 (2 atoms): 183 s on 8 vCPUs (AMD EPYC).", "search over packings with the learned potential PET-MAD-S and D3 (100 atoms): 634 s on 32 vCPUs (AMD EPYC).", "rev-vdW-DF2 relaxation in VASP, with the learned potential PET-MAD-S choosing the steps, 10 runs (52 to 100 atoms): 2,593 to 16,182 s each on 32 vCPUs (AMD EPYC, Intel Xeon).", "rev-vdW-DF2 relaxation in VASP, with the learned potential PET-MAD-S choosing the steps, 7 runs (16 to 28 atoms): 1,144 to 7,945 s each on 16 vCPUs (AMD EPYC).", "single points in VASP, in rev-vdW-DF2, optB88-vdW, BEEF-vdW, with spin, 8 runs (16 to 100 atoms): 2,452 to 5,453 s each on 32 vCPUs (AMD EPYC, Intel Xeon).", "single points in VASP, in r²SCAN+rVV10, with spin, 6 runs (16 to 100 atoms): 4,333 to 17,485 s each on 32 vCPUs (AMD EPYC).", "search over packings with the learned potential PET-MAD-S and D3, 2 runs (52 to 56 atoms): 274 to 285 s each on 16 vCPUs (AMD EPYC)."]}